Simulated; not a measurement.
{"material": "P4/mbm YB₄(100) on P2₁/m In₆S₇(101)", "family": "metals on semiconductors and insulators", "design": {"substrate": "In6S7", "film": "YB4", "fit": 1}, "method": "One abrupt interface between two stoichiometric slabs in vacuum, at 0 K, with the film strained to the substrate. Indices are on the axes of each space group's standard setting. Each crystal was relaxed beforehand in r²SCAN+rVV10 in VASP. The learned potential PET-MAD ranked its faces and endings, and with D3 chose the arrangement, and but for magnetic metals and some other magnets set the film's thinning and inner displacements and each slab's far face, which DFT holds as they are. r²SCAN+rVV10 in our DFT code (PAW, 480 eV, dipole correction) relaxed up to 6 Å on each side of the interface, and the same atoms of each slab alone, for up to three pairs of endings. The values are those of the pair with the highest work of separation less the cost of its two cuts, which is the potential's less what the bare slabs gain in DFT. Band edges are those of the unstrained bulk crystals in HSE06, plus any spin–orbit shift from r²SCAN in VASP, lined up by the atoms' potentials in each slab's middle, and followed to the interface along any field there.", "check_against_measurements": {"summary": "The barriers were compared with published measurements on 249 pairs, whatever face was measured and with a pair's two barriers related by its measured gap, and were 0.45 eV off for electrons and 0.53 for holes (root mean square), with the largest misses on wide gaps. Their differences between two substrates under one metal beat predicting none, though for electrons only narrowly without the gaps of over 5 eV, but those between two metals on one substrate didn't: they were 0.44 eV off against 0.38, though 70% of those measured at 0.2 eV or more had the right sign. The works were compared with those of 62 pairs, mostly from liquid drops on ceramics or glass and then raised by 28% (the median by which the solid metals' calculated surface energies exceed their liquids' measured surface tensions), and were 0.76 J/m² too high on average, most of all on nitrides, SiC and diamond, and their differences were worse than predicting none (1.04 against 0.54 J/m²). The dipole is unchecked. Where two metals' barriers were calculated to differ by 0.65 eV or more, the measured difference was typically a third of that, so a ranking of metals is the calculation's, and may not hold in real contacts. The 25 electron barriers that were calculated at 0.6 eV or less, with 1.5 eV or more for holes, were 0.5 eV too low on average. About a fifth of the library was added after this comparison: most of its magnets, ordered alloys and semimetals, every crystal of over 24 atoms, and those with Pr, Nd or a noble gas. Eleven electron barriers with those metals, seven of them Cr's, were then 0.77 eV off, or 0.43 without Cr on BN, which was 2.2 eV too low. Three more were stopped unfinished.", "properties": {"electron barrier": {"bar": "missed, with an error in a change of substrate of 0.63 eV, against a bar of 0.40 and 1.31 for predicting no change", "least_change_taken_as_resolved": "0.65 eV"}, "hole barrier": {"bar": "missed, with an error in a change of substrate of 0.80 eV, against a bar of 0.40 and 1.71 for predicting no change", "least_change_taken_as_resolved": "0.8 eV"}}, "failed": {"a barrier's change between two metals on one substrate": "an error of 0.44 eV, against a bar of 0.40 and 0.38 for predicting no change", "work of separation": "an error in a change of 1.04 J/m², against a bar of 0.45 and 0.54 for predicting no change"}}, "known_limit": "Against measurements of liquid metals on crystals with a gap, this method's works of separation did worse than predicting no change. They are those of ideal, clean faces, and can be many times the measured ones, above all on diamond, SiC and nitrides.", "warnings": ["Only those faces of In₆S₇ that have small cells were tried, so it may have one of lower energy.", "Nothing tests how far the two crystals would react in time, or whether this interface could be grown. Other faces, endings or oxygen contents can give very different values."], "caution": "Some of these results are doubtful; see the notes after them.", "substrate": {"formula": "In6S7", "space_group": "P2_1/m", "lattice_lengths_A": [9.13, 3.886, 17.212], "face": "(101)", "cells_in_the_ending": 1, "outer_planes_before_relaxing": "InS, S₂ at 1.0 Å, In₂ at 1.4 Å, In at 1.8 Å (the cut goes through a plane of In₂S₂, and leaves it partly filled, with InS)", "on_the_relaxed_bare_face": "each element's outermost atom lies at a depth of 0.0 Å for S and 0.6 Å for In", "hse06_gap_eV": 0.71, "r2scan_rvv10_gap_without_spin_orbit_coupling_eV": 0.34, "spin_orbit_coupling_included": true, "bare_ionisation_energy_eV": 5.18, "bare_electron_affinity_eV": 4.47}, "film": {"formula": "YB4", "space_group": "P4/mbm", "lattice_lengths_A": [7.096, 7.096, 4.013], "face": "(100)", "cells_in_the_ending": 1, "outer_planes_before_relaxing": "YB, B at 0.7 Å, B₃ at 1.2 Å, B at 1.6 Å", "on_the_relaxed_bare_face": "each element's outermost atom lies at a depth of 0.0 Å for Y and 0.0 Å for B", "note": "The lattice lengths are the unstrained crystal's, and the bare levels the strained film's.", "bare_work_function_eV": 3.84}, "fit": "3 cells of YB₄(100) on 1 of In₆S₇(101), with [001] along [010], in 81.9 Å² and 224 atoms; the film is strained by −1.0% and −3.2% in the plane and +0.6% along its normal", "values": {"electron_barrier_eV": -0.02, "hole_barrier_eV": 0.72, "work_of_separation_J_per_m2": 1.78, "shortest_distance_across_A": 1.89, "interface_dipole_eV": -0.61}, "standard_errors": {"electron_barrier_eV": 0.2, "hole_barrier_eV": 0.2, "interface_dipole_eV": 0.2}, "definitions": {"electron_barrier_eV": "The substrate's conduction edge less the Fermi level.", "hole_barrier_eV": "The Fermi level less the substrate's valence edge.", "work_of_separation_J_per_m2": "The energy to part the interface into two relaxed slabs, with the film still strained.", "shortest_distance_across_A": "The shortest distance between an atom of the substrate and one of the film.", "interface_dipole_eV": "How far joining raises the film's levels against the substrate's, from where a common vacuum level puts them.", "standard_errors": "Rough allowances for tied endings, a field in a slab, charge in r²SCAN's bands or a semimetal's gap on the k-mesh. They aren't statistical, and leave out the method's own error."}, "search": ["the learned potential PET-MAD, with D3's dispersion, relaxed 32 placings, and has a work of separation of 1.79 J/m² for this one", "In₆S₇ ends, before relaxing and in one cell of its face, in InS, S₂ at 1.0 Å, In₂ at 1.4 Å, In at 1.8 Å (the cut goes through a plane of In₂S₂, and leaves it partly filled, with InS)", "YB₄ ends, before relaxing and in one cell of its face, in YB, B at 0.7 Å, B₃ at 1.2 Å, B at 1.6 Å"], "other_endings": [], "bonding": "shortest distance across 1.89 Å (B–S, the film's atom first); contacts within 1.17 times their covalent radii and 0.7 Å of both atoms' shortest: B–S 2.4 per nm² at 1.89–1.92 Å, B–In 3.7 per nm² at 2.27–2.38 Å, Y–S 2.4 per nm² at 2.64–3.08 Å", "structure": {"cell_A": [[3.886, 0.0, 0.0], [0.0, 21.082, 0.0], [0.0, 0.0, 57.6]], "symbols": "In S S S In In In S S In In S S S S In In S S In In In S S S In In S S S In In In S S In In S S S S In In S S In In In S S S In In S S S In In In S S In In S S S S In In S S In In In S S S In In S S S In In In S S In In S S S S In In S S In In In S S S In Y B B B B B B B B Y Y B B B B B B B B Y Y B B B B B B B B Y Y B B B B B B B B Y Y B B B B B B B B Y Y B B B B B B B B Y Y B B B B B B B B Y Y B B B B B B B B Y Y B B B B B B B B Y Y B B B B B B B B Y Y B B B B B B B B Y Y B B B B B B B B Y", "substrate_atoms": 104, "positions_from_the_learned_potential_A": [[3.01, 12.64, 7.37], [1.07, 14.09, 6.79], [2.38, 20.19, 7.0], [2.94, 7.62, 7.75], [2.95, 10.03, 8.2], [0.43, 19.17, 8.06], [0.89, 1.82, 8.4], [3.17, 16.93, 8.68], [0.99, 4.72, 9.21], [1.08, 15.17, 9.21], [0.99, 7.29, 9.46], [1.0, 9.97, 9.84], [3.01, 13.55, 9.88], [0.88, 19.56, 10.53], [2.9, 1.77, 10.79], [2.92, 4.44, 10.93], [2.84, 18.01, 11.13], [2.93, 7.06, 11.34], [1.17, 16.05, 11.7], [2.94, 10.32, 12.13], [2.91, 14.19, 12.39], [0.97, 1.66, 12.51], [0.97, 4.18, 12.72], [0.97, 12.52, 12.96], [2.91, 18.69, 13.66], [0.97, 20.32, 13.84], [2.91, 7.14, 13.93], [0.97, 8.77, 14.11], [2.91, 14.94, 14.81], [2.91, 2.19, 15.05], [2.91, 4.72, 15.26], [0.97, 13.27, 15.37], [0.97, 17.07, 15.75], [2.91, 11.41, 16.06], [0.97, 20.42, 16.45], [0.97, 9.48, 16.6], [0.97, 1.96, 16.81], [0.97, 4.58, 16.96], [2.91, 7.94, 17.26], [0.97, 14.03, 17.8], [2.91, 17.39, 18.1], [2.91, 20.0, 18.25], [2.91, 12.48, 18.46], [2.91, 1.55, 18.61], [0.97, 10.56, 19.0], [2.91, 4.9, 19.31], [2.91, 8.7, 19.68], [0.97, 17.25, 19.8], [0.97, 19.77, 20.01], [0.97, 7.02, 20.25], [2.91, 13.19, 20.95], [0.97, 14.83, 21.13], [2.91, 1.64, 21.22], [0.97, 3.28, 21.4], [2.91, 9.45, 22.1], [2.91, 17.78, 22.34], [2.91, 20.31, 22.55], [0.97, 7.78, 22.67], [0.97, 11.58, 23.04], [2.91, 5.91, 23.35], [0.97, 14.93, 23.75], [0.97, 3.99, 23.9], [0.97, 17.55, 24.11], [0.97, 20.17, 24.25], [2.91, 2.45, 24.55], [0.97, 8.54, 25.1], [2.91, 11.9, 25.4], [2.91, 14.51, 25.54], [2.91, 6.99, 25.75], [2.91, 17.14, 25.9], [0.97, 5.07, 26.29], [2.91, 20.49, 26.6], [2.91, 3.2, 26.98], [0.97, 11.76, 27.09], [0.97, 14.28, 27.31], [0.97, 1.53, 27.54], [2.91, 7.7, 28.25], [0.97, 9.34, 28.43], [2.91, 17.24, 28.51], [0.97, 18.87, 28.69], [2.91, 3.96, 29.4], [2.91, 12.29, 29.63], [2.91, 14.82, 29.85], [0.97, 2.29, 29.96], [0.94, 5.83, 30.78], [2.89, 0.33, 30.46], [0.96, 9.38, 31.19], [0.99, 19.44, 31.27], [0.97, 12.23, 31.48], [0.97, 14.79, 31.63], [2.93, 17.9, 31.8], [0.98, 3.04, 32.31], [2.86, 7.77, 34.45], [2.9, 9.56, 32.76], [2.95, 1.32, 32.79], [2.91, 11.93, 33.25], [1.0, 20.76, 33.49], [2.9, 15.92, 33.66], [3.68, 19.92, 35.74], [0.91, 6.45, 35.42], [0.91, 10.36, 36.42], [0.9, 17.46, 36.42], [2.88, 2.41, 35.11], [0.94, 3.79, 35.96], [2.86, 19.35, 50.81], [0.91, 17.55, 50.8], [0.91, 14.26, 50.03], [0.91, 15.93, 49.98], [3.65, 17.15, 49.61], [2.06, 17.15, 49.61], [0.91, 18.39, 49.22], [0.91, 20.05, 48.92], [0.91, 16.9, 48.32], [2.86, 14.97, 48.3], [2.86, 18.41, 47.31], [0.91, 20.39, 47.22], [0.91, 16.52, 46.64], [0.91, 14.86, 46.26], [2.07, 20.65, 45.99], [3.65, 20.65, 45.99], [0.91, 19.41, 45.71], [0.92, 17.75, 45.36], [0.91, 13.88, 44.74], [2.86, 15.85, 44.68], [2.86, 19.36, 43.73], [0.92, 17.4, 43.68], [0.91, 14.24, 43.05], [0.91, 15.9, 42.7], [3.65, 17.13, 42.43], [2.07, 17.13, 42.43], [0.92, 18.37, 42.17], [0.92, 20.03, 41.83], [0.91, 16.87, 41.17], [2.86, 14.91, 41.08], [2.85, 18.44, 40.2], [0.92, 20.37, 40.17], [0.91, 16.52, 39.46], [0.91, 14.86, 39.14], [2.06, 20.61, 38.9], [3.65, 20.61, 38.92], [0.91, 19.41, 38.63], [0.91, 17.76, 38.3], [0.91, 13.94, 37.59], [2.86, 15.68, 37.36], [2.86, 12.33, 50.81], [0.91, 10.53, 50.8], [0.91, 7.23, 50.03], [0.91, 8.9, 49.98], [3.65, 10.12, 49.61], [2.06, 10.12, 49.61], [0.91, 11.36, 49.22], [0.91, 13.03, 48.92], [0.91, 9.87, 48.32], [2.86, 7.94, 48.3], [2.86, 11.38, 47.31], [0.91, 13.36, 47.22], [0.91, 9.49, 46.64], [0.91, 7.83, 46.26], [2.07, 13.63, 45.99], [3.65, 13.63, 45.99], [0.91, 12.39, 45.71], [0.92, 10.72, 45.36], [0.91, 6.86, 44.74], [2.86, 8.83, 44.68], [2.86, 12.34, 43.73], [0.92, 10.37, 43.68], [0.91, 7.21, 43.05], [0.91, 8.87, 42.69], [3.65, 10.11, 42.42], [2.07, 10.11, 42.42], [0.91, 11.35, 42.15], [0.91, 13.01, 41.78], [0.91, 9.85, 41.16], [2.86, 7.89, 41.09], [2.86, 11.46, 40.15], [0.91, 13.37, 40.1], [0.91, 9.51, 39.45], [0.91, 7.84, 39.12], [2.06, 13.62, 38.8], [3.65, 13.62, 38.8], [0.91, 12.41, 38.54], [0.91, 10.73, 38.26], [0.92, 6.87, 37.65], [2.86, 8.77, 37.37], [2.86, 5.3, 50.81], [0.91, 3.5, 50.8], [0.91, 0.2, 50.03], [0.91, 1.87, 49.98], [3.65, 3.09, 49.61], [2.06, 3.09, 49.61], [0.91, 4.33, 49.22], [0.91, 6.0, 48.92], [0.91, 2.85, 48.32], [2.86, 0.91, 48.3], [2.86, 4.36, 47.31], [0.91, 6.33, 47.22], [0.91, 2.46, 46.64], [0.91, 0.81, 46.26], [2.07, 6.6, 45.99], [3.65, 6.6, 45.99], [0.91, 5.36, 45.71], [0.92, 3.7, 45.36], [0.91, 20.91, 44.74], [2.86, 1.8, 44.68], [2.86, 5.31, 43.73], [0.92, 3.34, 43.68], [0.91, 0.19, 43.05], [0.92, 1.85, 42.71], [3.65, 3.08, 42.43], [2.07, 3.08, 42.43], [0.92, 4.32, 42.15], [0.91, 5.99, 41.79], [0.92, 2.8, 41.2], [2.86, 0.83, 41.15], [2.86, 4.37, 40.13], [0.92, 6.34, 40.11], [0.91, 2.45, 39.51], [0.91, 0.78, 39.21], [2.07, 6.58, 38.85], [3.65, 6.58, 38.84], [0.91, 5.35, 38.58], [0.92, 3.67, 38.34], [0.91, 20.91, 37.67], [2.86, 1.68, 37.65]], "relaxed_positions_A": [[3.01, 12.64, 7.37], [1.07, 14.09, 6.79], [2.38, 20.19, 7.0], [2.94, 7.62, 7.75], [2.95, 10.03, 8.2], [0.43, 19.17, 8.06], [0.89, 1.82, 8.4], [3.17, 16.93, 8.68], [0.99, 4.72, 9.21], [1.08, 15.17, 9.21], [0.99, 7.29, 9.46], [1.0, 9.97, 9.84], [3.01, 13.55, 9.88], [0.88, 19.56, 10.53], [2.9, 1.77, 10.79], [2.92, 4.44, 10.93], [2.84, 18.01, 11.13], [2.93, 7.06, 11.34], [1.17, 16.05, 11.7], [2.94, 10.32, 12.13], [2.91, 14.19, 12.39], [0.97, 1.66, 12.51], [0.97, 4.18, 12.72], [0.97, 12.52, 12.96], [2.91, 18.69, 13.66], [0.97, 20.32, 13.84], [2.91, 7.14, 13.93], [0.97, 8.77, 14.11], [2.91, 14.94, 14.81], [2.91, 2.19, 15.05], [2.91, 4.72, 15.26], [0.97, 13.27, 15.37], [0.97, 17.07, 15.75], [2.91, 11.41, 16.06], [0.97, 20.42, 16.45], [0.97, 9.48, 16.6], [0.97, 1.96, 16.81], [0.97, 4.58, 16.96], [2.91, 7.94, 17.26], [0.97, 14.03, 17.8], [2.91, 17.39, 18.1], [2.91, 20.0, 18.25], [2.91, 12.48, 18.46], [2.91, 1.55, 18.61], [0.97, 10.56, 19.0], [2.91, 4.9, 19.31], [2.91, 8.7, 19.68], [0.97, 17.25, 19.8], [0.97, 19.77, 20.01], [0.97, 7.02, 20.25], [2.91, 13.19, 20.95], [0.97, 14.83, 21.13], [2.91, 1.64, 21.22], [0.97, 3.28, 21.4], [2.91, 9.45, 22.1], [2.91, 17.78, 22.34], [2.91, 20.31, 22.55], [0.97, 7.78, 22.67], [0.97, 11.58, 23.04], [2.91, 5.91, 23.35], [0.97, 14.93, 23.75], [0.97, 3.99, 23.9], [0.97, 17.55, 24.11], [0.97, 20.17, 24.25], [2.91, 2.45, 24.55], [0.97, 8.54, 25.1], [2.91, 11.9, 25.4], [2.91, 14.51, 25.54], [2.91, 6.99, 25.75], [2.91, 17.14, 25.9], [0.97, 5.07, 26.29], [2.91, 20.49, 26.6], [2.91, 3.2, 26.98], [0.97, 11.76, 27.09], [0.97, 14.28, 27.31], [0.97, 1.53, 27.54], [2.91, 7.7, 28.25], [0.97, 9.34, 28.43], [2.91, 17.24, 28.51], [0.97, 18.87, 28.69], [2.91, 3.96, 29.4], [2.91, 12.29, 29.63], [2.91, 14.82, 29.85], [0.97, 2.29, 29.96], [0.96, 5.67, 30.84], [2.9, 0.36, 30.47], [0.96, 9.36, 31.13], [0.98, 19.41, 31.27], [0.97, 12.21, 31.49], [0.97, 14.78, 31.62], [2.92, 17.89, 31.78], [0.99, 3.07, 32.3], [2.87, 7.87, 34.52], [2.9, 9.51, 32.71], [2.96, 1.34, 32.81], [2.91, 11.89, 33.22], [1.01, 20.76, 33.48], [2.89, 15.89, 33.66], [3.76, 19.98, 35.74], [0.92, 6.49, 35.41], [0.92, 10.39, 36.44], [0.87, 17.48, 36.42], [2.89, 2.39, 35.13], [0.94, 3.81, 35.96], [2.86, 19.35, 50.82], [0.91, 17.55, 50.81], [0.91, 14.26, 50.04], [0.91, 15.92, 49.99], [3.65, 17.14, 49.62], [2.06, 17.14, 49.62], [0.91, 18.39, 49.23], [0.91, 20.05, 48.93], [0.91, 16.9, 48.33], [2.86, 14.97, 48.3], [2.86, 18.41, 47.32], [0.91, 20.38, 47.23], [0.91, 16.51, 46.65], [0.91, 14.86, 46.27], [2.07, 20.65, 46.0], [3.64, 20.65, 46.0], [0.91, 19.41, 45.72], [0.92, 17.75, 45.37], [0.91, 13.88, 44.75], [2.86, 15.85, 44.69], [2.86, 19.36, 43.74], [0.91, 17.39, 43.69], [0.91, 14.24, 43.06], [0.91, 15.89, 42.72], [3.65, 17.13, 42.44], [2.07, 17.13, 42.44], [0.91, 18.37, 42.17], [0.92, 20.03, 41.84], [0.91, 16.87, 41.18], [2.85, 14.91, 41.11], [2.86, 18.44, 40.22], [0.92, 20.37, 40.17], [0.91, 16.52, 39.48], [0.91, 14.85, 39.17], [2.07, 20.6, 38.9], [3.65, 20.6, 38.92], [0.92, 19.39, 38.65], [0.91, 17.75, 38.32], [0.91, 13.96, 37.61], [2.86, 15.7, 37.4], [2.86, 12.32, 50.82], [0.91, 10.52, 50.81], [0.91, 7.23, 50.04], [0.91, 8.89, 49.99], [3.65, 10.12, 49.62], [2.06, 10.12, 49.62], [0.91, 11.36, 49.23], [0.91, 13.02, 48.93], [0.91, 9.87, 48.33], [2.86, 7.94, 48.3], [2.86, 11.38, 47.32], [0.91, 13.36, 47.23], [0.91, 9.49, 46.65], [0.91, 7.83, 46.27], [2.07, 13.62, 46.0], [3.64, 13.62, 46.0], [0.91, 12.38, 45.72], [0.92, 10.72, 45.37], [0.91, 6.85, 44.75], [2.86, 8.82, 44.69], [2.86, 12.33, 43.74], [0.91, 10.36, 43.69], [0.91, 7.21, 43.06], [0.91, 8.87, 42.71], [3.65, 10.11, 42.43], [2.07, 10.11, 42.43], [0.91, 11.35, 42.16], [0.91, 13.01, 41.81], [0.91, 9.84, 41.18], [2.86, 7.89, 41.12], [2.85, 11.43, 40.17], [0.91, 13.38, 40.11], [0.91, 9.5, 39.48], [0.92, 7.83, 39.13], [2.06, 13.62, 38.81], [3.64, 13.62, 38.81], [0.91, 12.4, 38.54], [0.91, 10.74, 38.29], [0.92, 6.87, 37.64], [2.86, 8.86, 37.44], [2.86, 5.3, 50.82], [0.91, 3.49, 50.81], [0.91, 0.2, 50.04], [0.91, 1.87, 49.99], [3.65, 3.09, 49.62], [2.06, 3.09, 49.62], [0.91, 4.33, 49.23], [0.91, 6.0, 48.93], [0.91, 2.84, 48.33], [2.86, 0.91, 48.3], [2.86, 4.35, 47.32], [0.91, 6.33, 47.23], [0.91, 2.46, 46.65], [0.91, 0.8, 46.27], [2.07, 6.6, 46.0], [3.64, 6.59, 46.0], [0.91, 5.36, 45.72], [0.92, 3.69, 45.37], [0.91, 20.91, 44.75], [2.86, 1.79, 44.69], [2.86, 5.3, 43.74], [0.91, 3.34, 43.69], [0.91, 0.18, 43.06], [0.91, 1.84, 42.72], [3.65, 3.09, 42.44], [2.07, 3.09, 42.44], [0.91, 4.32, 42.16], [0.92, 5.99, 41.8], [0.91, 2.8, 41.2], [2.86, 0.85, 41.17], [2.86, 4.37, 40.16], [0.92, 6.35, 40.11], [0.91, 2.44, 39.51], [0.91, 0.77, 39.19], [2.07, 6.57, 38.83], [3.65, 6.57, 38.83], [0.92, 5.34, 38.57], [0.92, 3.66, 38.33], [0.91, 20.9, 37.68], [2.86, 1.7, 37.68]], "largest_force_eV_per_A": 0.029}, "notes_on_the_results": {"warnings": ["In₆S₇'s bare levels, and so the dipole, are those of its partly filled plane, and may be far from a real surface's. So may the line-up, where the crystals hardly bond.", "The Fermi level has reached r²SCAN's own conduction band, whose carriers hold it back, so the barriers are less sure. The edges are read just behind the relaxed atoms.", "A negative barrier's size isn't reliable, since the edges were corrected after the charge had settled, and the k-mesh misses the band's extremum. It means that there is little or no barrier, and that the other is about the gap.", "The joined cell has rearranged, moving an atom of S in In₆S₇ by 2.4 Å, and another search could end elsewhere.", "The crystals have begun to react or mix, and the values include that. These atoms have lost at least half of their shortest bonds to their own crystal, and are bonded to the other: 1 In of In₆S₇ (from S to B) and 2 S of In₆S₇ (from In to B)."]}, "run_times": ["structure search with the learned potential PET-MAD and D3 (224 atoms): 622 s on 16 vCPUs (AMD EPYC).", "r²SCAN+rVV10 potentials and edges of a bulk crystal in our DFT code (26 atoms): 20 s on 16 vCPUs (AMD EPYC).", "HSE06 band edges of a bulk crystal in our DFT code (26 atoms): 10 s on 60 vCPUs (AMD EPYC).", "r²SCAN+rVV10 relaxation of a slab in our DFT code, 3 runs (104 to 224 atoms): 233 to 1,224 s each on 16 vCPUs (AMD EPYC, Intel Xeon).", "r²SCAN+rVV10 single point of a slab in our DFT code (224 atoms): 488 s on 60 vCPUs (Intel Xeon).", "r²SCAN+rVV10 single point of a slab in our DFT code, 2 runs (104 to 120 atoms): 80 to 130 s each on 16 vCPUs (AMD EPYC, Intel Xeon)."]}